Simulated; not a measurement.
{"material": "Pnma MoO₃(100) on P-62m CaAgP(10-10)", "family": "junctions of semiconductors and insulators", "design": {"substrate": "CaAgP", "film": "MoO3", "fit": 1}, "method": "One abrupt interface between two stoichiometric slabs in vacuum, at 0 K, with the film strained to the substrate. Indices are on the axes of each space group's standard setting. Each crystal was relaxed beforehand in r²SCAN+rVV10 in VASP. The learned potential PET-MAD ranked its faces and endings, and with D3 chose the arrangement, and but for magnetic metals and some other magnets set the film's thinning and inner displacements and each slab's far face, which DFT holds as they are. r²SCAN+rVV10 in our DFT code (PAW, 480 eV, dipole correction) relaxed up to 6 Å on each side of the interface, and the same atoms of each slab alone, for up to three pairs of endings. The values are those of the pair with the highest work of separation less the cost of its two cuts, which is the potential's less what the bare slabs gain in DFT. Band edges are those of the unstrained bulk crystals in HSE06, plus any spin–orbit shift from r²SCAN in VASP, lined up by the atoms' potentials in each slab's middle, and followed to the interface along any field there.", "check_against_measurements": {"summary": "The valence offsets were compared with published measurements on 103 pairs, whatever face was measured, and the conduction offsets on 40, many of them derived from measured gaps. They were 0.91 and 0.93 eV off (root mean square). Half of the valence offsets were within 0.38 eV, but 19 missed by over 1 eV, and the worst by 3.9 eV. Sorted afterwards, those with a face that is said to be made neutral by a partly filled plane, or with a warning of a field, did no better than predicting no change, and those with a gap of over 6 eV were about 1.2 eV off. The work and the dipole are unchecked. About a fifth of the library was added after this comparison: most of its magnets, ordered alloys and semimetals, every crystal of over 24 atoms, and those with Pr, Nd or a noble gas.", "properties": {"valence offset": {"bar": "missed, with a mean error in a change of 0.92 eV, against a bar of 0.35 and 1.76 for predicting no change", "least_change_taken_as_resolved": "0.95 eV"}, "conduction offset": {"bar": "missed, with a mean error in a change of 0.70 eV, against a bar of 0.35 and 1.42 for predicting no change", "least_change_taken_as_resolved": "0.95 eV"}}}, "warnings": ["Nothing tests how far the two crystals would react in time, or whether this interface could be grown. Other faces, endings or oxygen contents can give very different values."], "caution": "Some of these results are doubtful; see the notes after them.", "substrate": {"formula": "CaAgP", "space_group": "P-62m", "lattice_lengths_A": [7.004, 7.004, 4.173], "face": "(10-10)", "cells_in_the_ending": 1, "outer_planes_before_relaxing": "CaAgP, Ag at 1.5 Å, P at 2.0 Å, Ca at 2.5 Å", "on_the_relaxed_bare_face": "each element's outermost atom lies at a depth of 0.0 Å for Ca, 0.0 Å for P and 0.2 Å for Ag", "hse06_gap_eV": 0.14, "r2scan_rvv10_gap_without_spin_orbit_coupling_eV": 0.08, "spin_orbit_coupling_included": true, "bare_ionisation_energy_eV": 3.22, "bare_electron_affinity_eV": 3.08}, "film": {"formula": "MoO3", "space_group": "Pnma", "lattice_lengths_A": [13.616, 3.687, 3.901], "face": "(100)", "cells_in_the_ending": 1, "outer_planes_before_relaxing": "O, MoO at 1.8 Å, O at 2.2 Å", "on_the_relaxed_bare_face": "each element's outermost atom lies at a depth of 0.0 Å for O and 1.7 Å for Mo", "note": "The lattice lengths are the unstrained crystal's, and the bare levels the strained film's.", "hse06_gap_eV": 3.2, "r2scan_rvv10_gap_without_spin_orbit_coupling_eV": 2.25, "spin_orbit_coupling_included": true, "bare_ionisation_energy_eV": 9.67, "bare_electron_affinity_eV": 6.46}, "fit": "4 cells of MoO₃(100) on 2 of CaAgP(10-10), with [001] along [1-213], in 58.5 Å² and 168 atoms; the film is strained by +4.7% and −3.0% in the plane and +0.2% along its normal", "values": {"valence_offset_eV": -3.69, "conduction_offset_eV": -0.63, "work_of_separation_J_per_m2": 1.14, "shortest_distance_across_A": 1.64, "interface_dipole_eV": 2.75, "alignment": "a broken gap (type III), with the lower conduction edge in MoO₃ and the higher valence edge in CaAgP"}, "standard_errors": {"valence_offset_eV": 0.2, "conduction_offset_eV": 0.2, "interface_dipole_eV": 0.2}, "definitions": {"valence_offset_eV": "The film's valence edge less the substrate's.", "conduction_offset_eV": "The film's conduction edge less the substrate's.", "work_of_separation_J_per_m2": "The energy to part the interface into two relaxed slabs, with the film still strained.", "shortest_distance_across_A": "The shortest distance between an atom of the substrate and one of the film.", "interface_dipole_eV": "How far joining raises the film's levels against the substrate's, from where a common vacuum level puts them.", "standard_errors": "Rough allowances for tied endings, a field in a slab, charge in r²SCAN's bands or a semimetal's gap on the k-mesh. They aren't statistical, and leave out the method's own error."}, "search": ["the learned potential PET-MAD, with D3's dispersion, relaxed 48 placings of 3 pairs of endings, and has a work of separation of 1.34 J/m² for this one", "CaAgP ends, before relaxing and in one cell of its face, in CaAgP, Ag at 1.5 Å, P at 2.0 Å, Ca at 2.5 Å", "MoO₃ ends, before relaxing and in one cell of its face, in O, MoO at 1.8 Å, O at 2.2 Å"], "other_endings": ["in the same DFT with CaAgP ending in Ca, P at 0.5 Å, Ag at 1.0 Å, CaAgP at 2.5 Å, which ranks 0.12 J/m² behind: valence offset −3.83 eV, conduction offset −0.77 eV, dipole +3.29 eV and work of separation 1.00 J/m², with a bare ionisation energy of 2.54 eV for CaAgP and O–Ca nearest across (its joined cell's furthest atom, of Ca, moved 1.36 Å; less sure, for a field in a slab, charge in r²SCAN's own bands, a rearranged joined cell and the start of a reaction or of mixing)", "in the same DFT with CaAgP ending in Ag, P at 0.5 Å, Ca at 1.0 Å, Ca at 2.0 Å, which ranks 0.23 J/m² behind: valence offset −4.14 eV, conduction offset −1.07 eV, dipole +1.83 eV and work of separation 0.91 J/m², with a bare ionisation energy of 3.70 eV for CaAgP and O–P nearest across (its joined cell's furthest atom, of O, moved 0.73 Å; less sure, for a field in a slab and charge in r²SCAN's own bands)"], "bonding": "shortest distance across 1.64 Å (O–P, the film's atom first); contacts within 1.17 times their covalent radii and 0.7 Å of both atoms' shortest: O–P 1.7 per nm² at 1.64 Å, O–Ca 8.6 per nm² at 2.25–2.83 Å, O–Ag 1.7 per nm² at 2.44 Å", "structure": {"cell_A": [[4.173, 7.004, 0.0], [-4.173, 7.004, 0.0], [0.0, 0.0, 57.6]], "symbols": "Ag P Ca Ca P Ag Ca Ag P Ag P Ca Ca P Ag Ca Ag P Ag P Ca Ca P Ag Ca Ag P Ag P Ca Ca P Ag Ca Ag P Ag P Ca Ca P Ag Ca Ag P Ag P Ca Ca P Ag Ca Ag P Ag P Ca Ca P Ag Ca Ag P Ag P Ca Ca P Ag Ca Ag P O Mo O O O O Mo O O Mo O O O O Mo O O Mo O O O O Mo O O Mo O O O O Mo O O Mo O O O O Mo O O Mo O O O O Mo O O Mo O O O O Mo O O Mo O O O O Mo O O Mo O O O O Mo O O Mo O O O O Mo O O Mo O O O O Mo O O Mo O O O O Mo O", "substrate_atoms": 72, "positions_from_the_learned_potential_A": [[-2.09, 8.21, 6.84], [2.09, 3.64, 7.1], [0.0, 5.49, 7.36], [-0.0, 2.21, 8.65], [2.09, 6.98, 9.05], [2.08, 4.42, 9.59], [-0.0, 6.4, 11.06], [-2.09, 8.76, 11.09], [0.0, 3.53, 11.16], [2.09, 4.38, 12.6], [-2.09, 7.0, 13.1], [0.0, 2.06, 13.58], [-0.0, 5.56, 14.65], [-2.09, 10.51, 15.13], [-2.09, 7.88, 15.62], [-0.0, 2.89, 17.15], [2.09, 5.25, 17.15], [0.0, 7.0, 17.15], [-2.09, 7.88, 18.67], [2.09, 3.5, 19.17], [-0.0, 5.56, 19.65], [0.0, 2.06, 20.71], [2.09, 7.0, 21.19], [2.09, 4.38, 21.69], [0.0, 6.39, 23.21], [-2.09, 8.75, 23.21], [0.0, 3.5, 23.21], [2.12, 4.35, 24.73], [-2.12, 7.0, 25.17], [-0.0, 2.08, 25.72], [0.01, 5.54, 26.62], [2.04, 3.53, 27.31], [-2.24, 7.98, 27.75], [-0.06, 2.78, 29.7], [1.93, 5.51, 29.02], [0.06, 13.75, 29.27], [2.09, 8.21, 6.84], [-2.09, 3.64, 7.1], [0.0, 12.49, 7.36], [-0.0, 9.22, 8.65], [-2.09, 6.98, 9.05], [-2.09, 4.42, 9.59], [-0.0, 13.41, 11.06], [2.09, 8.76, 11.09], [0.0, 10.53, 11.16], [-2.09, 4.38, 12.6], [2.09, 7.0, 13.1], [-0.0, 9.06, 13.58], [-0.0, 12.56, 14.65], [2.09, 10.51, 15.13], [2.09, 7.88, 15.62], [-0.0, 9.89, 17.15], [-2.09, 5.25, 17.15], [0.0, 14.01, 17.15], [2.09, 7.88, 18.67], [-2.09, 3.5, 19.17], [-0.0, 12.56, 19.65], [0.0, 9.06, 20.71], [-2.09, 7.0, 21.19], [-2.09, 4.38, 21.69], [0.0, 13.4, 23.21], [2.09, 8.75, 23.21], [0.0, 10.51, 23.21], [-2.13, 4.35, 24.73], [2.12, 7.0, 25.17], [-0.01, 8.98, 25.86], [-0.0, 12.54, 26.72], [-2.05, 3.51, 27.31], [2.21, 7.97, 27.75], [-0.02, 9.97, 29.37], [-1.95, 5.46, 28.95], [-0.02, 7.22, 28.8], [0.02, 10.03, 50.76], [0.13, 10.22, 49.11], [1.0, 11.71, 48.93], [-1.63, 10.76, 48.53], [-2.14, 6.4, 46.7], [-0.6, 12.46, 46.34], [-3.9, 6.93, 46.13], [-3.81, 7.11, 44.46], [0.9, 11.38, 43.96], [0.76, 11.2, 42.3], [-2.18, 6.24, 42.12], [-0.59, 12.43, 41.74], [0.98, 11.6, 39.92], [-1.6, 10.79, 39.55], [-0.37, 12.83, 39.36], [-0.5, 12.66, 37.7], [-0.01, 10.05, 37.1], [0.1, 10.23, 35.45], [0.99, 11.72, 35.22], [-1.65, 10.78, 34.8], [-2.04, 6.45, 32.59], [-0.54, 12.49, 32.41], [-3.9, 6.97, 32.61], [0.16, 0.58, 30.69], [-2.07, 6.53, 50.76], [-1.96, 6.72, 49.11], [-1.08, 8.21, 48.93], [-3.71, 7.26, 48.53], [-0.05, 9.9, 46.7], [-2.68, 8.96, 46.34], [-1.81, 10.43, 46.13], [-1.72, 10.61, 44.46], [-1.19, 7.88, 43.96], [-1.32, 7.7, 42.3], [-0.09, 9.74, 42.12], [-2.68, 8.93, 41.74], [-1.1, 8.1, 39.92], [-3.69, 7.29, 39.55], [-2.46, 9.33, 39.36], [-2.59, 9.16, 37.7], [-2.09, 6.55, 37.1], [-1.98, 6.7, 35.45], [-1.14, 8.2, 35.21], [-3.72, 7.23, 34.69], [-0.11, 9.92, 33.01], [-2.8, 8.98, 32.74], [-1.87, 10.43, 32.56], [-1.84, 10.49, 30.77], [3.15, 8.28, 50.76], [3.26, 8.47, 49.11], [-0.04, 2.95, 48.93], [1.5, 9.01, 48.53], [0.99, 4.65, 46.7], [-1.64, 3.71, 46.34], [-0.77, 5.18, 46.13], [-0.68, 5.36, 44.46], [-0.14, 2.62, 43.96], [-0.28, 2.45, 42.3], [0.95, 4.49, 42.12], [-1.64, 3.68, 41.74], [-0.06, 2.85, 39.92], [1.53, 9.04, 39.55], [-1.41, 4.08, 39.36], [-1.55, 3.91, 37.7], [3.12, 8.3, 37.1], [3.22, 8.49, 35.45], [-0.06, 2.95, 35.23], [1.46, 9.0, 34.81], [1.05, 4.74, 33.0], [-1.71, 3.76, 32.93], [-0.78, 5.13, 32.49], [-0.53, 4.74, 30.78], [1.06, 4.78, 50.76], [1.17, 4.97, 49.11], [2.05, 6.45, 48.93], [-0.58, 5.51, 48.53], [3.08, 8.15, 46.7], [0.45, 7.21, 46.34], [1.31, 8.68, 46.13], [1.41, 8.86, 44.46], [1.94, 6.13, 43.96], [1.81, 5.95, 42.3], [3.04, 7.99, 42.12], [0.45, 7.18, 41.74], [2.03, 6.35, 39.92], [-0.56, 5.54, 39.55], [0.67, 7.58, 39.36], [0.54, 7.41, 37.7], [1.04, 4.8, 37.1], [1.15, 4.99, 35.45], [2.04, 6.45, 35.23], [-0.6, 5.56, 34.75], [3.01, 8.2, 32.98], [0.49, 7.29, 32.3], [1.35, 8.78, 32.47], [1.65, 9.32, 30.82]], "relaxed_positions_A": [[-2.09, 8.21, 6.84], [2.09, 3.64, 7.1], [0.0, 5.49, 7.36], [-0.0, 2.21, 8.65], [2.09, 6.98, 9.05], [2.08, 4.42, 9.59], [-0.0, 6.4, 11.06], [-2.09, 8.76, 11.09], [0.0, 3.53, 11.16], [2.09, 4.38, 12.6], [-2.09, 7.0, 13.1], [0.0, 2.06, 13.58], [0.0, 5.56, 14.65], [-2.09, 10.51, 15.13], [-2.09, 7.88, 15.62], [0.0, 2.89, 17.15], [2.09, 5.25, 17.15], [0.0, 7.0, 17.15], [-2.09, 7.88, 18.67], [2.09, 3.5, 19.17], [0.0, 5.56, 19.65], [0.0, 2.06, 20.71], [2.09, 7.0, 21.19], [2.09, 4.38, 21.69], [0.0, 6.39, 23.21], [-2.09, 8.75, 23.21], [0.0, 3.5, 23.21], [2.13, 4.36, 24.74], [-2.11, 7.01, 25.19], [0.01, 2.08, 25.71], [0.01, 5.54, 26.68], [2.06, 3.51, 27.31], [-2.18, 7.95, 27.73], [-0.03, 2.8, 29.67], [1.97, 5.51, 29.06], [0.07, 13.82, 29.28], [2.09, 8.21, 6.84], [-2.09, 3.64, 7.1], [0.0, 12.49, 7.36], [-0.0, 9.22, 8.65], [-2.09, 6.98, 9.05], [-2.09, 4.42, 9.59], [-0.0, 13.41, 11.06], [2.09, 8.76, 11.09], [0.0, 10.53, 11.16], [-2.09, 4.38, 12.6], [2.09, 7.0, 13.1], [0.0, 9.06, 13.58], [0.0, 12.56, 14.65], [2.09, 10.51, 15.13], [2.09, 7.88, 15.62], [0.0, 9.89, 17.15], [-2.09, 5.25, 17.15], [0.0, 14.01, 17.15], [2.09, 7.88, 18.67], [-2.09, 3.5, 19.17], [0.0, 12.56, 19.65], [0.0, 9.06, 20.71], [-2.09, 7.0, 21.19], [-2.09, 4.38, 21.69], [0.0, 13.4, 23.21], [2.09, 8.75, 23.21], [0.0, 10.51, 23.21], [-2.11, 4.36, 24.74], [2.12, 7.01, 25.19], [0.01, 9.01, 25.81], [0.0, 12.53, 26.76], [-2.05, 3.49, 27.32], [2.2, 7.95, 27.73], [-0.02, 9.94, 29.4], [-1.99, 5.45, 29.02], [-0.0, 7.18, 28.94], [-0.02, 10.05, 50.75], [0.08, 10.25, 49.1], [0.96, 11.73, 48.92], [-1.67, 10.78, 48.52], [-2.19, 6.42, 46.69], [-0.64, 12.49, 46.33], [-3.95, 6.95, 46.12], [-3.85, 7.13, 44.45], [0.85, 11.4, 43.95], [0.72, 11.22, 42.29], [-2.22, 6.26, 42.11], [-0.64, 12.46, 41.73], [0.94, 11.62, 39.91], [-1.64, 10.81, 39.54], [-0.41, 12.86, 39.34], [-0.55, 12.68, 37.68], [-0.05, 10.07, 37.08], [0.07, 10.29, 35.43], [0.95, 11.78, 35.24], [-1.67, 10.82, 34.81], [-2.08, 6.42, 32.49], [-0.59, 12.57, 32.43], [-3.91, 7.04, 32.62], [0.1, 0.68, 30.67], [-2.11, 6.55, 50.75], [-2.0, 6.75, 49.1], [-1.13, 8.23, 48.92], [-3.76, 7.28, 48.52], [-0.1, 9.93, 46.69], [-2.73, 8.98, 46.33], [-1.86, 10.46, 46.12], [-1.77, 10.63, 44.45], [-1.23, 7.9, 43.95], [-1.37, 7.72, 42.29], [-0.14, 9.76, 42.11], [-2.72, 8.96, 41.73], [-1.15, 8.12, 39.91], [-3.73, 7.31, 39.54], [-2.5, 9.36, 39.34], [-2.63, 9.18, 37.68], [-2.14, 6.57, 37.08], [-2.01, 6.77, 35.43], [-1.18, 8.27, 35.23], [-3.74, 7.26, 34.71], [-0.14, 9.93, 33.05], [-2.84, 8.99, 32.74], [-1.9, 10.46, 32.56], [-1.83, 10.47, 30.78], [3.11, 8.3, 50.75], [3.21, 8.5, 49.1], [-0.08, 2.98, 48.92], [1.46, 9.03, 48.52], [0.94, 4.67, 46.69], [-1.69, 3.73, 46.33], [-0.82, 5.2, 46.12], [-0.72, 5.38, 44.45], [-0.19, 2.65, 43.95], [-0.33, 2.47, 42.29], [0.91, 4.51, 42.11], [-1.68, 3.7, 41.73], [-0.1, 2.87, 39.91], [1.49, 9.06, 39.54], [-1.46, 4.1, 39.34], [-1.59, 3.93, 37.68], [3.08, 8.32, 37.08], [3.17, 8.49, 35.42], [-0.09, 2.97, 35.23], [1.4, 9.05, 34.86], [1.01, 4.72, 33.11], [-1.77, 3.76, 32.96], [-0.82, 5.13, 32.51], [-0.54, 4.66, 30.82], [1.02, 4.8, 50.75], [1.13, 4.99, 49.1], [2.0, 6.48, 48.92], [-0.63, 5.53, 48.52], [3.03, 8.18, 46.69], [0.4, 7.23, 46.33], [1.27, 8.71, 46.12], [1.36, 8.88, 44.45], [1.9, 6.15, 43.95], [1.76, 5.97, 42.29], [2.99, 8.01, 42.11], [0.4, 7.2, 41.73], [1.98, 6.37, 39.91], [-0.6, 5.56, 39.54], [0.63, 7.6, 39.34], [0.5, 7.43, 37.68], [0.99, 4.82, 37.08], [1.1, 5.0, 35.42], [2.01, 6.48, 35.24], [-0.66, 5.62, 34.76], [2.95, 8.21, 33.19], [0.48, 7.28, 32.37], [1.32, 8.79, 32.54], [1.64, 9.28, 30.88]], "largest_force_eV_per_A": 0.07}, "notes_on_the_results": {"warnings": ["In r²SCAN's narrower gaps the two crystals' bands overlap, so charge that passes between them may make the offsets too small."]}, "run_times": ["structure search with the learned potential PET-MAD and D3 (168 atoms): 592 s on 16 vCPUs (AMD EPYC).", "r²SCAN+rVV10 potentials and edges of a bulk crystal in our DFT code, 2 runs (9 to 16 atoms): 6 to 7 s each on 16 vCPUs (AMD EPYC).", "HSE06 band edges of a bulk crystal in our DFT code, 2 runs (9 to 16 atoms): 9 to 13 s each on 16 vCPUs (AMD EPYC, Intel Xeon).", "r²SCAN+rVV10 relaxation of a slab in our DFT code, 7 runs (72 to 168 atoms): 36 to 585 s each on 16 vCPUs (AMD EPYC).", "r²SCAN+rVV10 single point of a slab in our DFT code, 7 runs (72 to 168 atoms): 76 to 492 s each on 16 vCPUs (AMD EPYC, Intel Xeon)."]}